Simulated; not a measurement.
{"formula": "Sr2Sb2S5", "space_group": "P2_1/c", "property": "orbital make-up of the electronic states", "method": {"name": "r²SCAN+rVV10, with Löwdin's projections of the states", "program": "our DFT code", "known_error": "In our tests on 61 crystals, our DFT code and VASP agreed within 0.05 eV on a centre and 1 point on a share nine times in ten, but another choice of orbitals often changes a share by 10 to 60% of itself, and typically moves a centre by 0.1 eV, or by 0.3 for an early metal's d and 0.7 for a metal's p."}, "notes": ["Our DFT code projects the states on free atoms' orbitals, made orthogonal by Löwdin's method, and our own script averages over energy, so counts and shares are approximate.", "A shell's centre is the mean energy of the middle 80% of its filled states, over all its element's atoms, and its marks are the means around their 10% and 90% points. Its count includes its share of the bonds, so a formally empty shell has one too.", "Energies are from the valence-band top, and states are counted down to −17 eV. A shell may have gaps between its marks, so its centre is a mean and needn't be a level. Weight in a distant band can pull a mark far out, and the centre too.", "The shares of the highest filled and the lowest empty state are means over any states that are degenerate with them. Those within 0.3 eV can differ, since a flatter band nearby can outweigh that state.", "The rest of the states lies in shells that aren't named, such as most elements' outer s, or in no orbital, as between the atoms. Most metals' empty p shells aren't projected on, so their neighbours' counts and shares take in part of that weight.", "The empty d shell of Sr is projected on for the shares, and not for the counts.", "The d shell of Sr is wide enough to take in part of the neighbours' states, so its weight in the filled states can be too high.", "These states are calculated without spin–orbit coupling, which would split Sb 5p.", "The remaining notes are on the crystal's structure and ground state.", "The gap in r²SCAN+rVV10 is typically 20 to 30% too narrow, by our tests."], "values": {"filled_shells": {"Sb 5s": {"electrons_per_atom": 1.8, "centre_eV": -8.25, "lower_mark_eV": -13.3, "upper_mark_eV": -1.6}, "Sb 5p": {"electrons_per_atom": 2.5, "centre_eV": null, "lower_mark_eV": null, "upper_mark_eV": -1.1}, "S 3p": {"electrons_per_atom": 5.0, "centre_eV": -2.02, "lower_mark_eV": -4.5, "upper_mark_eV": -0.7}}, "shares_within_0.3_eV_of_the_valence_band_top_percent": {"S 3p": 67, "Sb 5p": 15, "Sb 5s": 13, "Sr 4d": 3, "the rest": 2}, "shares_within_0.3_eV_of_the_conduction_band_bottom_percent": {"Sb 5p": 54, "S 3p": 20, "Sr 4d": 8, "Sb 5s": 4, "the rest": 14}, "shares_of_the_highest_filled_state_percent": {"S 3p": 57, "Sb 5p": 22, "Sb 5s": 16, "Sr 4d": 2, "the rest": 3}, "shares_of_the_lowest_empty_state_percent": {"Sb 5p": 45, "S 3p": 22, "Sr 4d": 10, "Sb 5s": 9, "the rest": 14}}, "structure": {"cell": {"a": 15.493, "b": 5.901, "c": 11.742, "beta": 110.46}, "sites": [["Sr", "4e", 0.1057, 0.1983, 0.3127], ["Sr", "4e", 0.3351, 0.2208, 0.1682], ["Sb", "4e", 0.1307, 0.7478, 0.5741], ["Sb", "4e", 0.3876, 0.6497, 0.9548], ["S", "4e", 0.1011, 0.7006, 0.2652], ["S", "4e", 0.1221, 0.1668, 0.0664], ["S", "4e", 0.2991, 0.7221, 0.1581], ["S", "4e", 0.3073, 0.2089, 0.4063], ["S", "4e", 0.4998, 0.0173, 0.6479]], "relaxed_in": "r²SCAN+rVV10", "starting_structure": "a guess, made by putting other elements into another crystal's structure, and relaxing or resizing it with learned potentials"}, "ground_state": {"method": "r²SCAN+rVV10", "program": "our DFT code", "energy_above_hull_meV_per_atom": 2, "magnetic_order": "none"}, "notes_on_the_results": {"notes": ["Part of Sb 5p lies far down, among the s bands, which pull its lower mark down to −11.7 eV, and can pull its centre too, which comes out at −3.96 eV, so neither is given as a value."]}, "run_times": {"this_property": ["Our DFT code, r²SCAN+rVV10 single point with density of states, 2 runs (36 atoms, 45 k-points, 200-point k-mesh for the density of states): 2.2 min each on 16 vCPUs (AMD EPYC).", "Of these, the runs added for the analysis of the shells (methods run: r²SCAN+rVV10) used 35 vCPU-minutes.", "Of these, the runs added for the analysis of the band edges (methods run: r²SCAN+rVV10) used 36 vCPU-minutes.", "A calculation may also rest on runs that weren't added for it."]}}